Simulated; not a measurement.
{"formula": "Zr5Mn4Ga", "space_group": "Pmmm", "property": "magnetic ground state among collinear orders", "method": {"name": "r²SCAN", "program": "dft", "known_error": "On metals of V to Ni other than oxides and halides in our tests, it told rightly whether a magnet has a net moment or is an antiferromagnet in 82 of 96, made strong magnets' net moments 14% too large on average, and gave moments to 13 of 22 that have no magnetic order. Its competing phases and elements may have used any of our builds. Put on one zero, their energies agreed within 0.13 meV per atom in nine of ten, but about one magnetic run in fifty ended in another state."}, "notes": ["The moments are spins alone, and a site's is that within a sphere whose radius is about 0.4 of its atom's shortest bond.", "A label such as Mn1 counts that element's sites, in the structure's order.", "Plain r²SCAN's moments in the antiferromagnetic metals that we tested were about right where the measured ones are large, but 1 to 2 μB too high where those are about 2 μB or less. Plain r²SCAN also gives moments, small or large, to many metals that have no magnetic order.", "r²SCAN's large moments on Mn made several metals' volumes over 5% too large in our tests."], "caution": "Some of these results are doubtful; see the notes after them.", "structure": {"cell": {"a": 3.087, "b": 4.009, "c": 15.197}, "sites": [["Zr", "1a", 0, 0, 0], ["Zr", "2q", 0, 0, 0.1997], ["Zr", "2q", 0, 0, 0.4008], ["Mn", "2t", 0.5, 0.5, 0.1006], ["Mn", "2t", 0.5, 0.5, 0.2953], ["Ga", "1h", 0.5, 0.5, 0.5]], "relaxed_in": "r²SCAN", "starting_structure": "a guess, made by putting other elements into a known structure and scaling its cell"}, "values": {"magnetic_order": "antiferromagnetic", "kind_of_order_is_decided_in_this_method": true, "net_moment_μB_per_formula_unit": 0.0, "site_moments_μB": {"Mn1": [3.6, -3.6], "Mn2": [3.7, -3.7]}, "list_of_orders": [{"order": "the ground state's order (spins opposed in none of the Mn1–Mn2 pairs at 2.96 Å, none of the Mn1–Mn1 pairs at 3.06 Å, all at 4.01 Å, none of the Mn2–Mn2 pairs at 6.17 Å and all at 6.22 Å)", "energy_meV_per_magnetic_atom": -40}, {"order": "spins opposed in none of the Mn1–Mn2 pairs at 2.96 Å, none of the Mn1–Mn1 pairs at 3.06 Å, all at 4.01 Å, none of the Mn2–Mn2 pairs at 6.17 Å and none at 6.22 Å", "energy_meV_per_magnetic_atom": -34}, {"order": "parallel spins on Mn1 and Mn2 with Zr1 and Zr2 opposed", "energy_meV_per_magnetic_atom": 0}, {"order": "spins opposed in all of the Mn1–Mn2 pairs at 2.96 Å, all of the Mn1–Mn1 pairs at 3.06 Å, none at 4.01 Å, none of the Mn2–Mn2 pairs at 6.17 Å and all at 6.22 Å", "energy_meV_per_magnetic_atom": 55}]}, "ground_state": {"method": "r²SCAN", "program": "dft", "energy_above_hull_meV_per_atom": 132}, "notes_on_the_results": {"notes": ["By their coarse meshes of k-points, the list's energies can be several meV off.", "The crystal's relaxation began in space group P4/mmm with 10 atoms in the primitive cell, and didn't keep that symmetry.", "Spins are parallel out to 3.09 Å, and opposed in all of the Mn1–Mn1 pairs at 4.01 Å and in all of the Mn2–Mn2 pairs at 4.01 Å.", "This is the lowest state found from 50 collinear starts. The list's distances and energies, per Mn, are from rougher runs with fewer k-points, on one structure close to the final one. With the two compared states relaxed and with the full k-points, this state lies 22 meV per Mn below the state whose large Mn spins are parallel. In the list, the lowest state with parallel spins has a net 11.8 μB per formula unit, and the compared run has 11.2. The list leaves out further states, from +3.2 up.", "Parallel spins gain 31 meV per Mn by a distortion that changes the crystal's symmetry, to which an opposed order led, and the comparison allows for that."]}}